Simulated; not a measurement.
{"formula": "SrSb2B4O12", "space_group": "C2/c", "property": "orbital make-up of the electronic states", "method": {"name": "r²SCAN, with Löwdin's projections of the states", "program": "our DFT code", "known_error": "In our tests on 61 crystals, our DFT code and VASP agreed within 0.05 eV on a centre and 1 point on a share nine times in ten, but another choice of orbitals often changes a share by 10 to 60% of itself, and typically moves a centre by 0.1 eV, or by 0.3 for an early metal's d and 0.7 for a metal's p."}, "notes": ["Our DFT code projects the states on free atoms' orbitals, made orthogonal by Löwdin's method, and our own script averages over energy, so counts and shares are approximate.", "A shell's centre is the mean energy of the middle 80% of its filled states, over all its element's atoms, and its marks are the means around their 10% and 90% points. Its count includes its share of the bonds, so a formally empty shell has one too.", "What a shell has below the lowest energy that is counted, as in the 2s bands of N, O and F, is left out, so its count can be short.", "Energies are from the valence-band top, and states are counted down to −12 eV, or −17 for Sb 5s. A shell may have gaps between its marks, so its centre is a mean and needn't be a level. Weight in a distant band can pull a mark far out, and the centre too.", "The shares of the highest filled and the lowest empty state are means over any states that are degenerate with them. Those within 0.3 eV can differ, since a flatter band nearby can outweigh that state.", "The rest of the states lies in shells that aren't named, such as most elements' outer s, or in no orbital, as between the atoms. Most metals' empty p shells aren't projected on, so their neighbours' counts and shares take in part of that weight.", "The empty d shell of Sr is projected on for the shares, and not for the counts.", "The d shell of Sr is wide enough to take in part of the neighbours' states, so its weight in the filled states can be too high.", "These states are calculated without spin–orbit coupling, which would split Sb 5p.", "The remaining notes are on the crystal's structure and ground state.", "The gap in r²SCAN is typically 20 to 30% too narrow, by our tests."], "values": {"filled_shells": {"Sb 5s": {"electrons_per_atom": 0.7, "centre_eV": -8.51, "lower_mark_eV": -9.7, "upper_mark_eV": -4.6}, "Sb 5p": {"electrons_per_atom": 1.1, "centre_eV": -5.1, "lower_mark_eV": -7.2, "upper_mark_eV": -2.2}, "B 2p": {"electrons_per_atom": 1.1, "centre_eV": -4.52, "lower_mark_eV": -7.3, "upper_mark_eV": -2.3}, "O 2p": {"electrons_per_atom": 5.0, "centre_eV": -2.63, "lower_mark_eV": -6.7, "upper_mark_eV": -0.5}}, "shares_within_0.3_eV_of_the_valence_band_top_percent": {"O 2p": 98, "the rest": 1}, "shares_within_0.3_eV_of_the_conduction_band_bottom_percent": {"Sb 5s": 38, "O 2p": 26, "B 2p": 2, "Sb 5p": 1, "the rest": 34}, "shares_of_the_highest_filled_state_percent": {"O 2p": 98, "the rest": 1}, "shares_of_the_lowest_empty_state_percent": {"Sb 5s": 36, "O 2p": 23, "B 2p": 1, "the rest": 39}}, "structure": {"cell": {"a": 6.787, "b": 11.693, "c": 11.272, "beta": 100.93}, "sites": [["Sr", "4e", 0, 0.5351, 0.25], ["Sb", "4c", 0.25, 0.25, 0], ["Sb", "4e", 0, 0.1944, 0.25], ["B", "8f", 0.1222, 0.0248, 0.8916], ["B", "8f", 0.1527, 0.1672, 0.6164], ["O", "8f", 0.0361, 0.2581, 0.576], ["O", "8f", 0.0773, 0.0569, 0.6206], ["O", "8f", 0.1468, 0.325, 0.3387], ["O", "8f", 0.1712, 0.0786, 0.3499], ["O", "8f", 0.2063, 0.1815, 0.1514], ["O", "8f", 0.2201, 0.4063, 0.0626]], "relaxed_in": "r²SCAN", "starting_structure": "a guess, made by putting other elements into another crystal's structure, and relaxing or resizing it with learned potentials"}, "ground_state": {"method": "r²SCAN", "program": "our DFT code", "energy_above_hull_meV_per_atom": 0, "magnetic_order": "none"}, "run_times": {"this_property": ["Our DFT code, r²SCAN single point with density of states, 2 runs (38 atoms, 75 k-points, 500-point k-mesh for the density of states): 78 to 79 s each on 16 vCPUs (AMD EPYC).", "Of these, the runs added for the analysis of the shells (methods run: r²SCAN) used 21 vCPU-minutes.", "Of these, the runs added for the analysis of the band edges (methods run: r²SCAN) used 21 vCPU-minutes.", "A calculation may also rest on runs that weren't added for it."]}}